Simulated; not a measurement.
{"series": "Thermal ALD on Mo₅Si₃(110) with Si2Cl6 and then H2", "what_changes": "the metal's precursor", "about": "These values are gathered from the members' own records, and the series may have further members that aren't given here. A pair of members is compared in the methods that have both. The methods disagree on it if two put it in opposite orders, each by more than any stated margin, and it's otherwise too close to tell if one is within that margin. Signs are counted likewise. A percentage is null where the mean size is within the margin. Agreement between methods doesn't show that they're right.", "quantities": [{"quantity": "the lowest temperature at which the precursor by itself goes on depositing its metal, or a carbide, nitride, oxide or phosphide of it, in K", "methods_and_checks": ["Our own mean-field simulations of thermal ALD on one face of the film, every 25 °C from 50 to 650 °C, with rate constants from plane-wave DFT: rev-vdW-DF2's structures and vibrations, and each functional's single points. Doses are 10 Pa of the precursor for 2 s and 100 Pa of each co-reactant for 10 s. optB88-vdW is close kin to rev-vdW-DF2, and RPBE has no dispersion, which can give a molecule a false barrier to landing. The model has only the film's own surface and buries free carbon only where a quantity says so, so it can miss the decomposition that ends a real window. It assumes that by-products never return, so that an uphill cycle can run, that a dose of Si or B limits itself, and that just one layer of a compound film can react in a cycle, and mixes freely. It also assumes that H and a co-reactant's own species don't crowd the precursor's, though in DFT's layers they do. Many windows rest on that, so a note gives rev-vdW-DF2's value with shared crowding where it differs. Each cycle has its own list of steps, whose choice can change a carbon-bearing precursor's growth hundreds of times, and decide whether there is any. A full layer can jam, since a step's products need their whole size in it, which can give a false lack of growth. Growth can be very sensitive to those sizes: making one residue 7% smaller cut one cycle's a hundredfold, and giving fragments that differ only in H their own sizes, in place of one, moved some onsets by over 200 K, in several functionals alike. Growth counts as the film's where it's near its composition, the precursor doesn't go on depositing with its residues, and no one foreign solid stays favoured, with over one atom a nm² of its foreign elements on the face, through all the doses (in unlimited growth, the precursor's) of the last cycle, or of most of the last ones where they swing. One usually is after some dose, so a real film may be impure. Growth doesn't count as self-limited where a longer dose of the precursor, or of a co-reactant with Al or Zn, was found to raise the deposit steeply, to several layers. All four functionals put every checked deposition from a halide, a carbonyl or RuO4 too far uphill, by about half of its enthalpy's mean size, so a lack of growth, or etching, may be false even where they agree. This model missed our pass mark against published processes (70% of each outcome right, and temperatures within 50 K, better than guessing their median and 75% in order). So did an earlier version, whose cases guided its changes. It ran at its own doses, on flat faces, and is fitted to no case, but wasn't built blind to any. Growth counted, self-limited or not, at any temperature that the paper tried, unless one foreign solid stayed favoured. The figures are rev-vdW-DF2's. Its new cases are too few for a pass. Of 6 processes that grew the metal, it grew it in 3, but all of those are just old cases with one more dose. In 6 that grew an oxide or a nitride, it grew no metal, but nothing else either. For 7 precursors, its temperatures of decomposition were a mean 219 K from the published ones (42% of the absolute temperature; +162 K with its sign), or 120 K (23%; +40 K) if their carbon can become graphite, against 85 K for guessing their median. Many of the published ones are only upper bounds, and one is disputed. On the old cases, which are no test of the changes, it grew the metal in 19 of the 24 that did (RPBE in 4, and rev-vdW-DF2 in 2 if every adsorbate crowds every other), and wrongly in 3 of the 11 that didn't. It was off by 78 K (16%; +58 K) in 18 lowest reported temperatures of growth, against 47 K for guessing, and by 267 K (50%; +255 K) in 8 of decomposition, or 126 K (24%; +37 K) with graphite, against 86 K. Temperatures outside 50 to 650 °C count as those ends, and without graphite 9 of the 15 precursors didn't decompose below 650 °C. Most of the processes that grew the metal burn the ligands of Ru, Rh or Ir, and none confirms the model's growth from a chloride, or of a silicide or an aluminide. The model also missed our pass mark on published processes for Co, Cu, Ni, Pt, W and four nitrides, with no silicide or aluminide among them. They were listed beforehand, but the model was then changed after runs on closely related cycles, and a few weren't calculated. In rev-vdW-DF2 it grew the metal in 13 of 15 that did (7 if every adsorbate crowds every other, and 4 in RPBE), though two of those were only a Cu precursor's own decomposition. The count stayed at 13 until more of nitrogen's steps were added, which made it 14, but that came after these results had been seen, so the gain is no test. It grew the metal in just 2 of 12 more that had been set aside as poorer tests. It grew a conducting nitride in 2 of 10 that did, and only from 450 °C. Of 28 that gave an oxide, another nitride or nothing, it wrongly grew the conductor in 11 (4 with that crowding), and nothing in 14. With O₂ or O₃ as the only co-reactant, all 12 processes of Co, Cu, Ni and W really gave oxides, but it gave the metal in 7. It was off by a mean 122 K (23% of the absolute temperature; +89 K with its sign) in 11 lowest reported temperatures of growth, most of all on the nitrides, against 79 K for guessing their median. In 11 temperatures of decomposition, many only bounds and none on Cu or Ni, it was off by 264 K (51%; +264 K), or 135 K (26%; +84 K) with graphite, against 66 K. Those figures count as 650 °C the 2 that didn't grow below that, and the 7 that didn't decompose (1 with graphite)."], "members": [{"member": "Mo((CH3)3CN)2(N(CH3)2)2", "note": "No temperature can be given in RPBE. Any metal from the precursor by itself grows at this compound face's rates, though it would soon cover the face, so such growth may be false. The precursor's carbon has no sink in the model's main runs, so any that stays shuts the face, and limits the growth by assumption. A lack of deposition by the precursor alone, or a window's upper end, is therefore no sign that it's stable. In the other limit, if its carbon can also become graphite with no barrier, which may be too easy, the precursor alone first goes on depositing at 475 °C in rev-vdW-DF2. Only bare C atoms and chains become graphite, so any other fragments can jam the face, and delay that by over 100 K. Near or below the simulated amounts of N*, DFT's layers rebuild the face or react, so their saturation is unsure, and a real face may go on reacting.", "rev-vdW-DF2": 748.0, "r²SCAN+rVV10": 848.0, "optB88-vdW": 798.0}, {"member": "Mo(C6H6)2", "note": "No temperature can be given in rev-vdW-DF2, r²SCAN+rVV10, optB88-vdW and RPBE. The precursor's carbon has no sink in the model's main runs, so any that stays shuts the face, and limits the growth by assumption. A lack of deposition by the precursor alone, or a window's upper end, is therefore no sign that it's stable. In the other limit, if its carbon can also become graphite with no barrier, which may be too easy, the precursor alone first goes on depositing at 500 °C in rev-vdW-DF2. Only bare C atoms and chains become graphite, so any other fragments can jam the face, and delay that by over 100 K."}, {"member": "Mo(CO)6", "note": "No temperature can be given in RPBE. Any metal from the precursor by itself grows at this compound face's rates, though it would soon cover the face, so such growth may be false. The precursor's carbon has no sink in the model's main runs, so any that stays shuts the face, and limits the growth by assumption. A lack of deposition by the precursor alone, or a window's upper end, is therefore no sign that it's stable. In the other limit, if its carbon can also become graphite with no barrier, which may be too easy, the precursor alone first goes on depositing at 450 °C in rev-vdW-DF2. Only bare C atoms and chains become graphite, so any other fragments can jam the face, and delay that by over 100 K.", "rev-vdW-DF2": 723.0, "r²SCAN+rVV10": 648.0}, {"member": "Mo(N(CH3)2)4", "note": "No temperature can be given in RPBE. Any metal from the precursor by itself grows at this compound face's rates, though it would soon cover the face, so such growth may be false. The precursor's carbon has no sink in the model's main runs, so any that stays shuts the face, and limits the growth by assumption. A lack of deposition by the precursor alone, or a window's upper end, is therefore no sign that it's stable. In the other limit, if its carbon can also become graphite with no barrier, which may be too easy, the precursor alone first goes on depositing at 200 °C in rev-vdW-DF2. Only bare C atoms and chains become graphite, so any other fragments can jam the face, and delay that by over 100 K.", "rev-vdW-DF2": 473.0, "r²SCAN+rVV10": 498.0, "optB88-vdW": 473.0}, {"member": "MoBr4", "note": "None up to 923 K in RPBE. Any metal from the precursor by itself grows at this compound face's rates, though it would soon cover the face, so such growth may be false. MoBr3 leaves as fast as its vapour pressure in the model allows at 400 °C in r²SCAN+rVV10. That rate is an upper bound, and the pressure can be several powers of ten off, so any etching, onset or end of growth there is unsure.", "rev-vdW-DF2": 823.0, "r²SCAN+rVV10": 873.0, "optB88-vdW": 798.0}, {"member": "MoCl4", "note": "None up to 923 K in rev-vdW-DF2, r²SCAN+rVV10, optB88-vdW and RPBE. Its outcome depends on steps whose tops weren't found. MoCl3 leaves as fast as its vapour pressure in the model allows at 350 °C in r²SCAN+rVV10; 375 °C in optB88-vdW. That rate is an upper bound, and the pressure can be several powers of ten off, so any etching, onset or end of growth there is unsure."}, {"member": "MoCl5", "note": "None up to 923 K in rev-vdW-DF2, r²SCAN+rVV10, optB88-vdW and RPBE. Near or below the simulated amounts of Cl*, DFT's layers rebuild the face or react, so their saturation is unsure, and a real face may go on reacting."}, {"member": "MoF5", "note": "None up to 923 K in rev-vdW-DF2, optB88-vdW and RPBE. Any metal from the precursor by itself grows at this compound face's rates, though it would soon cover the face, so such growth may be false. MoF4 leaves as fast as its vapour pressure in the model allows at 100 to 150 °C in rev-vdW-DF2; 200 to 275 °C in r²SCAN+rVV10; 150 to 225 °C in optB88-vdW. That rate is an upper bound, and the pressure can be several powers of ten off, so any etching, onset or end of growth there is unsure. Near or below the simulated amounts of F*, DFT's layers rebuild the face or react, so their saturation is unsure, and a real face may go on reacting.", "r²SCAN+rVV10": 523.0}, {"member": "MoF6", "note": "None up to 923 K in rev-vdW-DF2, r²SCAN+rVV10, optB88-vdW and RPBE. Near or below the simulated amounts of F*, DFT's layers rebuild the face or react, so their saturation is unsure, and a real face may go on reacting."}, {"member": "MoH2Cp2", "note": "No temperature can be given in rev-vdW-DF2, r²SCAN+rVV10, optB88-vdW and RPBE. The precursor's carbon has no sink in the model's main runs, so any that stays shuts the face, and limits the growth by assumption. A lack of deposition by the precursor alone, or a window's upper end, is therefore no sign that it's stable. In the other limit, if its carbon can also become graphite with no barrier, which may be too easy, the precursor alone first goes on depositing at 625 °C in rev-vdW-DF2. Only bare C atoms and chains become graphite, so any other fragments can jam the face, and delay that by over 100 K."}, {"member": "MoI4", "note": "Any metal from the precursor by itself grows at this compound face's rates, though it would soon cover the face, so such growth may be false. MoI3 leaves as fast as its vapour pressure in the model allows at 400 to 500 °C in rev-vdW-DF2; 425 to 550 °C in r²SCAN+rVV10; 425 to 500 °C in optB88-vdW. That rate is an upper bound, and the pressure can be several powers of ten off, so any etching, onset or end of growth there is unsure. In rev-vdW-DF2 MoI4's dose is over 10,000 times its vapour pressure at 50 to 75 °C, so it would probably just condense there. The model doesn't let it, so any growth there may be false.", "rev-vdW-DF2": 698.0, "r²SCAN+rVV10": 798.0, "optB88-vdW": 673.0, "RPBE": 623.0}, {"member": "MoO2Br2", "note": "None up to 923 K in rev-vdW-DF2, r²SCAN+rVV10, optB88-vdW and RPBE. MoOBr2 or SiO leaves as fast as its vapour pressure in the model allows at 550 to 575 °C in rev-vdW-DF2; 375 °C in r²SCAN+rVV10; 575 °C in optB88-vdW. That rate is an upper bound, and the pressure can be several powers of ten off, so any etching, onset or end of growth there is unsure. Near or below the simulated amounts of O*, DFT's layers rebuild the face or react, so their saturation is unsure, and a real face may go on reacting."}, {"member": "MoO2Cl2", "note": "None up to 923 K in rev-vdW-DF2, r²SCAN+rVV10, optB88-vdW and RPBE. MoOCl2 or SiO leaves as fast as its vapour pressure in the model allows at 550 to 575 °C in rev-vdW-DF2; 350 °C in r²SCAN+rVV10; 575 °C in optB88-vdW. That rate is an upper bound, and the pressure can be several powers of ten off, so any etching, onset or end of growth there is unsure. Near or below the simulated amounts of O*, DFT's layers rebuild the face or react, so their saturation is unsure, and a real face may go on reacting."}, {"member": "MoOCl4", "note": "None up to 923 K in rev-vdW-DF2, r²SCAN+rVV10, optB88-vdW and RPBE. Near or below the simulated amounts of O*, DFT's layers rebuild the face or react, so their saturation is unsure, and a real face may go on reacting."}]}, {"quantity": "the lowest temperature at which one dose of the precursor by itself leaves a C atom a nm² in broken ligands, in K", "methods_and_checks": ["Our own mean-field simulations of thermal ALD on one face of the film, every 25 °C from 50 to 650 °C, with rate constants from plane-wave DFT: rev-vdW-DF2's structures and vibrations, and each functional's single points. Doses are 10 Pa of the precursor for 2 s and 100 Pa of each co-reactant for 10 s. optB88-vdW is close kin to rev-vdW-DF2, and RPBE has no dispersion, which can give a molecule a false barrier to landing. The model has only the film's own surface and buries free carbon only where a quantity says so, so it can miss the decomposition that ends a real window. It assumes that by-products never return, so that an uphill cycle can run, that a dose of Si or B limits itself, and that just one layer of a compound film can react in a cycle, and mixes freely. It also assumes that H and a co-reactant's own species don't crowd the precursor's, though in DFT's layers they do. Many windows rest on that, so a note gives rev-vdW-DF2's value with shared crowding where it differs. Each cycle has its own list of steps, whose choice can change a carbon-bearing precursor's growth hundreds of times, and decide whether there is any. A full layer can jam, since a step's products need their whole size in it, which can give a false lack of growth. Growth can be very sensitive to those sizes: making one residue 7% smaller cut one cycle's a hundredfold, and giving fragments that differ only in H their own sizes, in place of one, moved some onsets by over 200 K, in several functionals alike. Growth counts as the film's where it's near its composition, the precursor doesn't go on depositing with its residues, and no one foreign solid stays favoured, with over one atom a nm² of its foreign elements on the face, through all the doses (in unlimited growth, the precursor's) of the last cycle, or of most of the last ones where they swing. One usually is after some dose, so a real film may be impure. Growth doesn't count as self-limited where a longer dose of the precursor, or of a co-reactant with Al or Zn, was found to raise the deposit steeply, to several layers. All four functionals put every checked deposition from a halide, a carbonyl or RuO4 too far uphill, by about half of its enthalpy's mean size, so a lack of growth, or etching, may be false even where they agree. This model missed our pass mark against published processes (70% of each outcome right, and temperatures within 50 K, better than guessing their median and 75% in order). So did an earlier version, whose cases guided its changes. It ran at its own doses, on flat faces, and is fitted to no case, but wasn't built blind to any. Growth counted, self-limited or not, at any temperature that the paper tried, unless one foreign solid stayed favoured. The figures are rev-vdW-DF2's. Its new cases are too few for a pass. Of 6 processes that grew the metal, it grew it in 3, but all of those are just old cases with one more dose. In 6 that grew an oxide or a nitride, it grew no metal, but nothing else either. For 7 precursors, its temperatures of decomposition were a mean 219 K from the published ones (42% of the absolute temperature; +162 K with its sign), or 120 K (23%; +40 K) if their carbon can become graphite, against 85 K for guessing their median. Many of the published ones are only upper bounds, and one is disputed. On the old cases, which are no test of the changes, it grew the metal in 19 of the 24 that did (RPBE in 4, and rev-vdW-DF2 in 2 if every adsorbate crowds every other), and wrongly in 3 of the 11 that didn't. It was off by 78 K (16%; +58 K) in 18 lowest reported temperatures of growth, against 47 K for guessing, and by 267 K (50%; +255 K) in 8 of decomposition, or 126 K (24%; +37 K) with graphite, against 86 K. Temperatures outside 50 to 650 °C count as those ends, and without graphite 9 of the 15 precursors didn't decompose below 650 °C. Most of the processes that grew the metal burn the ligands of Ru, Rh or Ir, and none confirms the model's growth from a chloride, or of a silicide or an aluminide. The model also missed our pass mark on published processes for Co, Cu, Ni, Pt, W and four nitrides, with no silicide or aluminide among them. They were listed beforehand, but the model was then changed after runs on closely related cycles, and a few weren't calculated. In rev-vdW-DF2 it grew the metal in 13 of 15 that did (7 if every adsorbate crowds every other, and 4 in RPBE), though two of those were only a Cu precursor's own decomposition. The count stayed at 13 until more of nitrogen's steps were added, which made it 14, but that came after these results had been seen, so the gain is no test. It grew the metal in just 2 of 12 more that had been set aside as poorer tests. It grew a conducting nitride in 2 of 10 that did, and only from 450 °C. Of 28 that gave an oxide, another nitride or nothing, it wrongly grew the conductor in 11 (4 with that crowding), and nothing in 14. With O₂ or O₃ as the only co-reactant, all 12 processes of Co, Cu, Ni and W really gave oxides, but it gave the metal in 7. It was off by a mean 122 K (23% of the absolute temperature; +89 K with its sign) in 11 lowest reported temperatures of growth, most of all on the nitrides, against 79 K for guessing their median. In 11 temperatures of decomposition, many only bounds and none on Cu or Ni, it was off by 264 K (51%; +264 K), or 135 K (26%; +84 K) with graphite, against 66 K. Those figures count as 650 °C the 2 that didn't grow below that, and the 7 that didn't decompose (1 with graphite)."], "members": [{"member": "Mo((CH3)3CN)2(N(CH3)2)2", "note": "None up to 923 K in RPBE. Perhaps lower in rev-vdW-DF2, r²SCAN+rVV10 and optB88-vdW. Any metal from the precursor by itself grows at this compound face's rates, though it would soon cover the face, so such growth may be false. The precursor's carbon has no sink in the model's main runs, so any that stays shuts the face, and limits the growth by assumption. A lack of deposition by the precursor alone, or a window's upper end, is therefore no sign that it's stable. In the other limit, if its carbon can also become graphite with no barrier, which may be too easy, the precursor alone first goes on depositing at 475 °C in rev-vdW-DF2. Only bare C atoms and chains become graphite, so any other fragments can jam the face, and delay that by over 100 K. Near or below the simulated amounts of N*, DFT's layers rebuild the face or react, so their saturation is unsure, and a real face may go on reacting.", "rev-vdW-DF2": 323.0, "r²SCAN+rVV10": 323.0, "optB88-vdW": 323.0}, {"member": "Mo(C6H6)2", "note": "None up to 923 K in RPBE. Perhaps lower in rev-vdW-DF2, r²SCAN+rVV10 and optB88-vdW. The precursor's carbon has no sink in the model's main runs, so any that stays shuts the face, and limits the growth by assumption. A lack of deposition by the precursor alone, or a window's upper end, is therefore no sign that it's stable. In the other limit, if its carbon can also become graphite with no barrier, which may be too easy, the precursor alone first goes on depositing at 500 °C in rev-vdW-DF2. Only bare C atoms and chains become graphite, so any other fragments can jam the face, and delay that by over 100 K.", "rev-vdW-DF2": 323.0, "r²SCAN+rVV10": 323.0, "optB88-vdW": 323.0}, {"member": "Mo(CO)6", "note": "None up to 923 K in rev-vdW-DF2, r²SCAN+rVV10, optB88-vdW and RPBE. Any metal from the precursor by itself grows at this compound face's rates, though it would soon cover the face, so such growth may be false. The precursor's carbon has no sink in the model's main runs, so any that stays shuts the face, and limits the growth by assumption. A lack of deposition by the precursor alone, or a window's upper end, is therefore no sign that it's stable. In the other limit, if its carbon can also become graphite with no barrier, which may be too easy, the precursor alone first goes on depositing at 450 °C in rev-vdW-DF2. Only bare C atoms and chains become graphite, so any other fragments can jam the face, and delay that by over 100 K."}, {"member": "Mo(N(CH3)2)4", "note": "None up to 923 K in RPBE. Perhaps lower in rev-vdW-DF2, r²SCAN+rVV10 and optB88-vdW. Any metal from the precursor by itself grows at this compound face's rates, though it would soon cover the face, so such growth may be false. The precursor's carbon has no sink in the model's main runs, so any that stays shuts the face, and limits the growth by assumption. A lack of deposition by the precursor alone, or a window's upper end, is therefore no sign that it's stable. In the other limit, if its carbon can also become graphite with no barrier, which may be too easy, the precursor alone first goes on depositing at 200 °C in rev-vdW-DF2. Only bare C atoms and chains become graphite, so any other fragments can jam the face, and delay that by over 100 K.", "rev-vdW-DF2": 323.0, "r²SCAN+rVV10": 323.0, "optB88-vdW": 323.0}, {"member": "MoH2Cp2", "note": "Perhaps lower in rev-vdW-DF2, r²SCAN+rVV10 and optB88-vdW. The precursor's carbon has no sink in the model's main runs, so any that stays shuts the face, and limits the growth by assumption. A lack of deposition by the precursor alone, or a window's upper end, is therefore no sign that it's stable. In the other limit, if its carbon can also become graphite with no barrier, which may be too easy, the precursor alone first goes on depositing at 625 °C in rev-vdW-DF2. Only bare C atoms and chains become graphite, so any other fragments can jam the face, and delay that by over 100 K.", "rev-vdW-DF2": 323.0, "r²SCAN+rVV10": 323.0, "optB88-vdW": 323.0, "RPBE": 773.0}], "agreement": {"margin": 25.0, "all methods but RPBE": {"on_each_member's_sign": {"agree": 4, "disagree": 0}, "on_each_pair's_order": {"agree": 0, "disagree": 0, "too_close_to_tell": 6}}, "all methods": {"on_each_member's_sign": {"agree": 4, "disagree": 0}, "on_each_pair's_order": {"agree": 0, "disagree": 0, "too_close_to_tell": 6}}, "r²SCAN+rVV10 against rev-vdW-DF2": {"on_each_member's_sign": {"agree": 4, "disagree": 0}, "on_each_pair's_order": {"agree": 0, "disagree": 0, "too_close_to_tell": 6}, "mean_difference": 0.0, "mean_absolute_difference_as_percent_of_the_mean_size": 0.0, "mean_absolute_difference_in_changes_between_members_as_percent_of_their_mean_size": null}, "optB88-vdW against rev-vdW-DF2": {"on_each_member's_sign": {"agree": 4, "disagree": 0}, "on_each_pair's_order": {"agree": 0, "disagree": 0, "too_close_to_tell": 6}, "mean_difference": 0.0, "mean_absolute_difference_as_percent_of_the_mean_size": 0.0, "mean_absolute_difference_in_changes_between_members_as_percent_of_their_mean_size": null}}}, {"quantity": "the lowest temperature at which the precursor by itself goes on depositing if its carbon can also become graphite with no barrier, in K", "methods_and_checks": ["Our own mean-field simulations of thermal ALD on one face of the film, every 25 °C from 50 to 650 °C, with rate constants from plane-wave DFT: rev-vdW-DF2's structures and vibrations, and each functional's single points. Doses are 10 Pa of the precursor for 2 s and 100 Pa of each co-reactant for 10 s. optB88-vdW is close kin to rev-vdW-DF2, and RPBE has no dispersion, which can give a molecule a false barrier to landing. The model has only the film's own surface and buries free carbon only where a quantity says so, so it can miss the decomposition that ends a real window. It assumes that by-products never return, so that an uphill cycle can run, that a dose of Si or B limits itself, and that just one layer of a compound film can react in a cycle, and mixes freely. It also assumes that H and a co-reactant's own species don't crowd the precursor's, though in DFT's layers they do. Many windows rest on that, so a note gives rev-vdW-DF2's value with shared crowding where it differs. Each cycle has its own list of steps, whose choice can change a carbon-bearing precursor's growth hundreds of times, and decide whether there is any. A full layer can jam, since a step's products need their whole size in it, which can give a false lack of growth. Growth can be very sensitive to those sizes: making one residue 7% smaller cut one cycle's a hundredfold, and giving fragments that differ only in H their own sizes, in place of one, moved some onsets by over 200 K, in several functionals alike. Growth counts as the film's where it's near its composition, the precursor doesn't go on depositing with its residues, and no one foreign solid stays favoured, with over one atom a nm² of its foreign elements on the face, through all the doses (in unlimited growth, the precursor's) of the last cycle, or of most of the last ones where they swing. One usually is after some dose, so a real film may be impure. Growth doesn't count as self-limited where a longer dose of the precursor, or of a co-reactant with Al or Zn, was found to raise the deposit steeply, to several layers. All four functionals put every checked deposition from a halide, a carbonyl or RuO4 too far uphill, by about half of its enthalpy's mean size, so a lack of growth, or etching, may be false even where they agree. This model missed our pass mark against published processes (70% of each outcome right, and temperatures within 50 K, better than guessing their median and 75% in order). So did an earlier version, whose cases guided its changes. It ran at its own doses, on flat faces, and is fitted to no case, but wasn't built blind to any. Growth counted, self-limited or not, at any temperature that the paper tried, unless one foreign solid stayed favoured. The figures are rev-vdW-DF2's. Its new cases are too few for a pass. Of 6 processes that grew the metal, it grew it in 3, but all of those are just old cases with one more dose. In 6 that grew an oxide or a nitride, it grew no metal, but nothing else either. For 7 precursors, its temperatures of decomposition were a mean 219 K from the published ones (42% of the absolute temperature; +162 K with its sign), or 120 K (23%; +40 K) if their carbon can become graphite, against 85 K for guessing their median. Many of the published ones are only upper bounds, and one is disputed. On the old cases, which are no test of the changes, it grew the metal in 19 of the 24 that did (RPBE in 4, and rev-vdW-DF2 in 2 if every adsorbate crowds every other), and wrongly in 3 of the 11 that didn't. It was off by 78 K (16%; +58 K) in 18 lowest reported temperatures of growth, against 47 K for guessing, and by 267 K (50%; +255 K) in 8 of decomposition, or 126 K (24%; +37 K) with graphite, against 86 K. Temperatures outside 50 to 650 °C count as those ends, and without graphite 9 of the 15 precursors didn't decompose below 650 °C. Most of the processes that grew the metal burn the ligands of Ru, Rh or Ir, and none confirms the model's growth from a chloride, or of a silicide or an aluminide. The model also missed our pass mark on published processes for Co, Cu, Ni, Pt, W and four nitrides, with no silicide or aluminide among them. They were listed beforehand, but the model was then changed after runs on closely related cycles, and a few weren't calculated. In rev-vdW-DF2 it grew the metal in 13 of 15 that did (7 if every adsorbate crowds every other, and 4 in RPBE), though two of those were only a Cu precursor's own decomposition. The count stayed at 13 until more of nitrogen's steps were added, which made it 14, but that came after these results had been seen, so the gain is no test. It grew the metal in just 2 of 12 more that had been set aside as poorer tests. It grew a conducting nitride in 2 of 10 that did, and only from 450 °C. Of 28 that gave an oxide, another nitride or nothing, it wrongly grew the conductor in 11 (4 with that crowding), and nothing in 14. With O₂ or O₃ as the only co-reactant, all 12 processes of Co, Cu, Ni and W really gave oxides, but it gave the metal in 7. It was off by a mean 122 K (23% of the absolute temperature; +89 K with its sign) in 11 lowest reported temperatures of growth, most of all on the nitrides, against 79 K for guessing their median. In 11 temperatures of decomposition, many only bounds and none on Cu or Ni, it was off by 264 K (51%; +264 K), or 135 K (26%; +84 K) with graphite, against 66 K. Those figures count as 650 °C the 2 that didn't grow below that, and the 7 that didn't decompose (1 with graphite)."], "members": [{"member": "Mo((CH3)3CN)2(N(CH3)2)2", "note": "No temperature can be given in RPBE. Any metal from the precursor by itself grows at this compound face's rates, though it would soon cover the face, so such growth may be false. The precursor's carbon has no sink in the model's main runs, so any that stays shuts the face, and limits the growth by assumption. A lack of deposition by the precursor alone, or a window's upper end, is therefore no sign that it's stable. In the other limit, if its carbon can also become graphite with no barrier, which may be too easy, the precursor alone first goes on depositing at 475 °C in rev-vdW-DF2. Only bare C atoms and chains become graphite, so any other fragments can jam the face, and delay that by over 100 K. Near or below the simulated amounts of N*, DFT's layers rebuild the face or react, so their saturation is unsure, and a real face may go on reacting.", "rev-vdW-DF2": 748.0, "r²SCAN+rVV10": 823.0, "optB88-vdW": 798.0}, {"member": "Mo(C6H6)2", "note": "No temperature can be given in RPBE. The precursor's carbon has no sink in the model's main runs, so any that stays shuts the face, and limits the growth by assumption. A lack of deposition by the precursor alone, or a window's upper end, is therefore no sign that it's stable. In the other limit, if its carbon can also become graphite with no barrier, which may be too easy, the precursor alone first goes on depositing at 500 °C in rev-vdW-DF2. Only bare C atoms and chains become graphite, so any other fragments can jam the face, and delay that by over 100 K.", "rev-vdW-DF2": 773.0, "r²SCAN+rVV10": 823.0, "optB88-vdW": 773.0}, {"member": "Mo(CO)6", "note": "No temperature can be given in RPBE. Any metal from the precursor by itself grows at this compound face's rates, though it would soon cover the face, so such growth may be false. The precursor's carbon has no sink in the model's main runs, so any that stays shuts the face, and limits the growth by assumption. A lack of deposition by the precursor alone, or a window's upper end, is therefore no sign that it's stable. In the other limit, if its carbon can also become graphite with no barrier, which may be too easy, the precursor alone first goes on depositing at 450 °C in rev-vdW-DF2. Only bare C atoms and chains become graphite, so any other fragments can jam the face, and delay that by over 100 K.", "rev-vdW-DF2": 723.0, "r²SCAN+rVV10": 648.0}, {"member": "Mo(N(CH3)2)4", "note": "No temperature can be given in RPBE. Any metal from the precursor by itself grows at this compound face's rates, though it would soon cover the face, so such growth may be false. The precursor's carbon has no sink in the model's main runs, so any that stays shuts the face, and limits the growth by assumption. A lack of deposition by the precursor alone, or a window's upper end, is therefore no sign that it's stable. In the other limit, if its carbon can also become graphite with no barrier, which may be too easy, the precursor alone first goes on depositing at 200 °C in rev-vdW-DF2. Only bare C atoms and chains become graphite, so any other fragments can jam the face, and delay that by over 100 K.", "rev-vdW-DF2": 473.0, "r²SCAN+rVV10": 498.0, "optB88-vdW": 473.0}, {"member": "MoH2Cp2", "note": "No temperature can be given in r²SCAN+rVV10 and RPBE. The precursor's carbon has no sink in the model's main runs, so any that stays shuts the face, and limits the growth by assumption. A lack of deposition by the precursor alone, or a window's upper end, is therefore no sign that it's stable. In the other limit, if its carbon can also become graphite with no barrier, which may be too easy, the precursor alone first goes on depositing at 625 °C in rev-vdW-DF2. Only bare C atoms and chains become graphite, so any other fragments can jam the face, and delay that by over 100 K.", "rev-vdW-DF2": 898.0, "optB88-vdW": 848.0}]}, {"quantity": "the width of the film's window of self-limited growth up to 400 °C, in K (25 for each temperature in it)", "methods_and_checks": ["Our own mean-field simulations of thermal ALD on one face of the film, every 25 °C from 50 to 650 °C, with rate constants from plane-wave DFT: rev-vdW-DF2's structures and vibrations, and each functional's single points. Doses are 10 Pa of the precursor for 2 s and 100 Pa of each co-reactant for 10 s. optB88-vdW is close kin to rev-vdW-DF2, and RPBE has no dispersion, which can give a molecule a false barrier to landing. The model has only the film's own surface and buries free carbon only where a quantity says so, so it can miss the decomposition that ends a real window. It assumes that by-products never return, so that an uphill cycle can run, that a dose of Si or B limits itself, and that just one layer of a compound film can react in a cycle, and mixes freely. It also assumes that H and a co-reactant's own species don't crowd the precursor's, though in DFT's layers they do. Many windows rest on that, so a note gives rev-vdW-DF2's value with shared crowding where it differs. Each cycle has its own list of steps, whose choice can change a carbon-bearing precursor's growth hundreds of times, and decide whether there is any. A full layer can jam, since a step's products need their whole size in it, which can give a false lack of growth. Growth can be very sensitive to those sizes: making one residue 7% smaller cut one cycle's a hundredfold, and giving fragments that differ only in H their own sizes, in place of one, moved some onsets by over 200 K, in several functionals alike. Growth counts as the film's where it's near its composition, the precursor doesn't go on depositing with its residues, and no one foreign solid stays favoured, with over one atom a nm² of its foreign elements on the face, through all the doses (in unlimited growth, the precursor's) of the last cycle, or of most of the last ones where they swing. One usually is after some dose, so a real film may be impure. Growth doesn't count as self-limited where a longer dose of the precursor, or of a co-reactant with Al or Zn, was found to raise the deposit steeply, to several layers. All four functionals put every checked deposition from a halide, a carbonyl or RuO4 too far uphill, by about half of its enthalpy's mean size, so a lack of growth, or etching, may be false even where they agree. This model missed our pass mark against published processes (70% of each outcome right, and temperatures within 50 K, better than guessing their median and 75% in order). So did an earlier version, whose cases guided its changes. It ran at its own doses, on flat faces, and is fitted to no case, but wasn't built blind to any. Growth counted, self-limited or not, at any temperature that the paper tried, unless one foreign solid stayed favoured. The figures are rev-vdW-DF2's. Its new cases are too few for a pass. Of 6 processes that grew the metal, it grew it in 3, but all of those are just old cases with one more dose. In 6 that grew an oxide or a nitride, it grew no metal, but nothing else either. For 7 precursors, its temperatures of decomposition were a mean 219 K from the published ones (42% of the absolute temperature; +162 K with its sign), or 120 K (23%; +40 K) if their carbon can become graphite, against 85 K for guessing their median. Many of the published ones are only upper bounds, and one is disputed. On the old cases, which are no test of the changes, it grew the metal in 19 of the 24 that did (RPBE in 4, and rev-vdW-DF2 in 2 if every adsorbate crowds every other), and wrongly in 3 of the 11 that didn't. It was off by 78 K (16%; +58 K) in 18 lowest reported temperatures of growth, against 47 K for guessing, and by 267 K (50%; +255 K) in 8 of decomposition, or 126 K (24%; +37 K) with graphite, against 86 K. Temperatures outside 50 to 650 °C count as those ends, and without graphite 9 of the 15 precursors didn't decompose below 650 °C. Most of the processes that grew the metal burn the ligands of Ru, Rh or Ir, and none confirms the model's growth from a chloride, or of a silicide or an aluminide. The model also missed our pass mark on published processes for Co, Cu, Ni, Pt, W and four nitrides, with no silicide or aluminide among them. They were listed beforehand, but the model was then changed after runs on closely related cycles, and a few weren't calculated. In rev-vdW-DF2 it grew the metal in 13 of 15 that did (7 if every adsorbate crowds every other, and 4 in RPBE), though two of those were only a Cu precursor's own decomposition. The count stayed at 13 until more of nitrogen's steps were added, which made it 14, but that came after these results had been seen, so the gain is no test. It grew the metal in just 2 of 12 more that had been set aside as poorer tests. It grew a conducting nitride in 2 of 10 that did, and only from 450 °C. Of 28 that gave an oxide, another nitride or nothing, it wrongly grew the conductor in 11 (4 with that crowding), and nothing in 14. With O₂ or O₃ as the only co-reactant, all 12 processes of Co, Cu, Ni and W really gave oxides, but it gave the metal in 7. It was off by a mean 122 K (23% of the absolute temperature; +89 K with its sign) in 11 lowest reported temperatures of growth, most of all on the nitrides, against 79 K for guessing their median. In 11 temperatures of decomposition, many only bounds and none on Cu or Ni, it was off by 264 K (51%; +264 K), or 135 K (26%; +84 K) with graphite, against 66 K. Those figures count as 650 °C the 2 that didn't grow below that, and the 7 that didn't decompose (1 with graphite)."], "members": [{"member": "Mo((CH3)3CN)2(N(CH3)2)2", "note": "Any metal from the precursor by itself grows at this compound face's rates, though it would soon cover the face, so such growth may be false. The precursor's carbon has no sink in the model's main runs, so any that stays shuts the face, and limits the growth by assumption. A lack of deposition by the precursor alone, or a window's upper end, is therefore no sign that it's stable. In the other limit, if its carbon can also become graphite with no barrier, which may be too easy, the precursor alone first goes on depositing at 475 °C in rev-vdW-DF2. Only bare C atoms and chains become graphite, so any other fragments can jam the face, and delay that by over 100 K. Near or below the simulated amounts of N*, DFT's layers rebuild the face or react, so their saturation is unsure, and a real face may go on reacting.", "rev-vdW-DF2": 0.0, "r²SCAN+rVV10": 0.0, "optB88-vdW": 0.0, "RPBE": 0.0}, {"member": "Mo(C6H6)2", "note": "The precursor's carbon has no sink in the model's main runs, so any that stays shuts the face, and limits the growth by assumption. A lack of deposition by the precursor alone, or a window's upper end, is therefore no sign that it's stable. In the other limit, if its carbon can also become graphite with no barrier, which may be too easy, the precursor alone first goes on depositing at 500 °C in rev-vdW-DF2. Only bare C atoms and chains become graphite, so any other fragments can jam the face, and delay that by over 100 K. ", "rev-vdW-DF2": 0.0, "r²SCAN+rVV10": 0.0, "optB88-vdW": 0.0, "RPBE": 0.0}, {"member": "Mo(CO)6", "note": "Any metal from the precursor by itself grows at this compound face's rates, though it would soon cover the face, so such growth may be false. The precursor's carbon has no sink in the model's main runs, so any that stays shuts the face, and limits the growth by assumption. A lack of deposition by the precursor alone, or a window's upper end, is therefore no sign that it's stable. In the other limit, if its carbon can also become graphite with no barrier, which may be too easy, the precursor alone first goes on depositing at 450 °C in rev-vdW-DF2. Only bare C atoms and chains become graphite, so any other fragments can jam the face, and delay that by over 100 K.", "rev-vdW-DF2": 0.0, "r²SCAN+rVV10": 0.0, "optB88-vdW": 0.0, "RPBE": 0.0}, {"member": "Mo(N(CH3)2)4", "note": "Any metal from the precursor by itself grows at this compound face's rates, though it would soon cover the face, so such growth may be false. The precursor's carbon has no sink in the model's main runs, so any that stays shuts the face, and limits the growth by assumption. A lack of deposition by the precursor alone, or a window's upper end, is therefore no sign that it's stable. In the other limit, if its carbon can also become graphite with no barrier, which may be too easy, the precursor alone first goes on depositing at 200 °C in rev-vdW-DF2. Only bare C atoms and chains become graphite, so any other fragments can jam the face, and delay that by over 100 K.", "rev-vdW-DF2": 0.0, "r²SCAN+rVV10": 0.0, "optB88-vdW": 0.0, "RPBE": 0.0}, {"member": "MoBr4", "note": "Any metal from the precursor by itself grows at this compound face's rates, though it would soon cover the face, so such growth may be false. MoBr3 leaves as fast as its vapour pressure in the model allows at 350 to 375 °C in rev-vdW-DF2; 400 to 425 °C in r²SCAN+rVV10; 375 to 400 °C in optB88-vdW. That rate is an upper bound, and the pressure can be several powers of ten off, so any etching, onset or end of growth there is unsure.", "rev-vdW-DF2": 0.0, "r²SCAN+rVV10": 0.0, "optB88-vdW": 0.0, "RPBE": 0.0}, {"member": "MoCl4", "note": "Its outcome depends on steps whose tops weren't found. MoCl3 leaves as fast as its vapour pressure in the model allows at 350 °C in r²SCAN+rVV10; 375 °C in optB88-vdW. That rate is an upper bound, and the pressure can be several powers of ten off, so any etching, onset or end of growth there is unsure.", "rev-vdW-DF2": 0.0, "r²SCAN+rVV10": 0.0, "optB88-vdW": 0.0, "RPBE": 0.0}, {"member": "MoCl5", "note": "Up to 400 °C the film is etched as MoCl4 in only some functionals (400 °C in RPBE), so that may be their error. Near or below the simulated amounts of Cl*, DFT's layers rebuild the face or react, so their saturation is unsure, and a real face may go on reacting.", "rev-vdW-DF2": 0.0, "r²SCAN+rVV10": 0.0, "optB88-vdW": 0.0, "RPBE": 0.0}, {"member": "MoF5", "note": "Any metal from the precursor by itself grows at this compound face's rates, though it would soon cover the face, so such growth may be false. MoF4 leaves as fast as its vapour pressure in the model allows at 100 to 150 °C in rev-vdW-DF2; 200 to 275 °C in r²SCAN+rVV10; 150 to 225 °C in optB88-vdW. That rate is an upper bound, and the pressure can be several powers of ten off, so any etching, onset or end of growth there is unsure. Growth counts as self-limited at 525 to 625 °C in r²SCAN+rVV10, though it's unlimited at a lower temperature. Only thresholds tell the two apart, so it may still rise in step with the dose. Near or below the simulated amounts of F*, DFT's layers rebuild the face or react, so their saturation is unsure, and a real face may go on reacting.", "rev-vdW-DF2": 0.0, "r²SCAN+rVV10": 0.0, "optB88-vdW": 0.0, "RPBE": 0.0}, {"member": "MoF6", "note": "Near or below the simulated amounts of F*, DFT's layers rebuild the face or react, so their saturation is unsure, and a real face may go on reacting.", "rev-vdW-DF2": 0.0, "r²SCAN+rVV10": 0.0, "optB88-vdW": 0.0, "RPBE": 0.0}, {"member": "MoH2Cp2", "note": "The precursor's carbon has no sink in the model's main runs, so any that stays shuts the face, and limits the growth by assumption. A lack of deposition by the precursor alone, or a window's upper end, is therefore no sign that it's stable. In the other limit, if its carbon can also become graphite with no barrier, which may be too easy, the precursor alone first goes on depositing at 625 °C in rev-vdW-DF2. Only bare C atoms and chains become graphite, so any other fragments can jam the face, and delay that by over 100 K.", "rev-vdW-DF2": 0.0, "r²SCAN+rVV10": 0.0, "optB88-vdW": 0.0, "RPBE": 0.0}, {"member": "MoI4", "note": "Any metal from the precursor by itself grows at this compound face's rates, though it would soon cover the face, so such growth may be false. MoI3 leaves as fast as its vapour pressure in the model allows at 400 to 500 °C in rev-vdW-DF2; 425 to 550 °C in r²SCAN+rVV10; 425 to 500 °C in optB88-vdW. That rate is an upper bound, and the pressure can be several powers of ten off, so any etching, onset or end of growth there is unsure. In rev-vdW-DF2 MoI4's dose is over 10,000 times its vapour pressure at 50 to 75 °C, so it would probably just condense there. The model doesn't let it, so any growth there may be false. Growth counts as self-limited at 500 to 525 °C in r²SCAN+rVV10, though it's unlimited at a lower temperature. Only thresholds tell the two apart, so it may still rise in step with the dose.", "rev-vdW-DF2": 0.0, "r²SCAN+rVV10": 0.0, "optB88-vdW": 0.0, "RPBE": 0.0}, {"member": "MoO2Br2", "note": "MoOBr2 or SiO leaves as fast as its vapour pressure in the model allows at 550 to 575 °C in rev-vdW-DF2; 375 °C in r²SCAN+rVV10; 575 °C in optB88-vdW. That rate is an upper bound, and the pressure can be several powers of ten off, so any etching, onset or end of growth there is unsure. Near or below the simulated amounts of O*, DFT's layers rebuild the face or react, so their saturation is unsure, and a real face may go on reacting.", "rev-vdW-DF2": 0.0, "r²SCAN+rVV10": 0.0, "optB88-vdW": 0.0, "RPBE": 0.0}, {"member": "MoO2Cl2", "note": "MoOCl2 or SiO leaves as fast as its vapour pressure in the model allows at 550 to 650 °C in rev-vdW-DF2; 350 °C in r²SCAN+rVV10; 550 to 650 °C in optB88-vdW. That rate is an upper bound, and the pressure can be several powers of ten off, so any etching, onset or end of growth there is unsure. Near or below the simulated amounts of O*, DFT's layers rebuild the face or react, so their saturation is unsure, and a real face may go on reacting.", "rev-vdW-DF2": 0.0, "r²SCAN+rVV10": 0.0, "optB88-vdW": 0.0, "RPBE": 0.0}, {"member": "MoOCl4", "note": "SiO leaves as fast as its vapour pressure in the model allows at 550 and 600 °C in rev-vdW-DF2. That rate is an upper bound, and the pressure can be several powers of ten off, so any etching, onset or end of growth there is unsure. Up to 400 °C the film is etched as MoO2Cl2 in only some functionals (375 to 400 °C in rev-vdW-DF2), so that may be their error. Up to 400 °C the film is etched as MoOCl3 in only some functionals (375 to 400 °C in optB88-vdW; 225 and 275 to 400 °C in RPBE), so that may be their error. Near or below the simulated amounts of O*, DFT's layers rebuild the face or react, so their saturation is unsure, and a real face may go on reacting.", "rev-vdW-DF2": 0.0, "r²SCAN+rVV10": 0.0, "optB88-vdW": 0.0, "RPBE": 0.0}], "agreement": {"margin": 25.0, "all methods but RPBE": {"on_each_member's_sign": {"agree": 0, "disagree": 0, "too_close_to_tell": 14}, "on_each_pair's_order": {"agree": 0, "disagree": 0, "too_close_to_tell": 91}}, "all methods": {"on_each_member's_sign": {"agree": 0, "disagree": 0, "too_close_to_tell": 14}, "on_each_pair's_order": {"agree": 0, "disagree": 0, "too_close_to_tell": 91}}, "r²SCAN+rVV10 against rev-vdW-DF2": {"on_each_member's_sign": {"agree": 0, "disagree": 0, "too_close_to_tell": 14}, "on_each_pair's_order": {"agree": 0, "disagree": 0, "too_close_to_tell": 91}, "mean_difference": 0.0, "mean_absolute_difference_as_percent_of_the_mean_size": null, "mean_absolute_difference_in_changes_between_members_as_percent_of_their_mean_size": null}, "optB88-vdW against rev-vdW-DF2": {"on_each_member's_sign": {"agree": 0, "disagree": 0, "too_close_to_tell": 14}, "on_each_pair's_order": {"agree": 0, "disagree": 0, "too_close_to_tell": 91}, "mean_difference": 0.0, "mean_absolute_difference_as_percent_of_the_mean_size": null, "mean_absolute_difference_in_changes_between_members_as_percent_of_their_mean_size": null}, "RPBE against rev-vdW-DF2": {"on_each_member's_sign": {"agree": 0, "disagree": 0, "too_close_to_tell": 14}, "on_each_pair's_order": {"agree": 0, "disagree": 0, "too_close_to_tell": 91}, "mean_difference": 0.0, "mean_absolute_difference_as_percent_of_the_mean_size": null, "mean_absolute_difference_in_changes_between_members_as_percent_of_their_mean_size": null}}}]}